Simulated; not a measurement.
{"formula": "Au3AsS3", "space_group": "R3c", "property": "infrared spectrum", "method": {"name": "r²SCAN, from the harmonic vibrations at Γ and the Born charges", "program": "dft", "known_error": "In our tests of r²SCAN on 200 measured infrared and Raman lines of 41 crystals, half of the frequencies were within 1.6% and nine in ten within 7%, soft ones worst, but no intensity was compared with a measurement."}, "notes": ["By symmetry, the optical modes are 6A1 + 13E, seen in both Raman and infrared spectra; and 7A2, seen in neither.", "Only a few kinds of bond are examined in naming a mode's motion, so it may also stretch others.", "The lines are at their harmonic, transverse frequencies. Stability away from Γ wasn't calculated. Intensities are areas, averaged over directions and for a mole of the formula as it's written. A relative one has the largest as 100, and is null where symmetry forbids the line. Brackets give the direction of the field that is absorbed. Only the main shares of the kinetic energy are given.", "The values leave out spin–orbit coupling.", "The remaining notes are on the crystal's structure and ground state.", "The gap in r²SCAN is typically 20 to 30% too narrow, by our tests."], "caution": "The crystal's structure or ground state is in some doubt; see the notes after the results.", "values": {"infrared_active_lines": 19, "strongest_line_cm-1": 327, "its_intensity_km_per_mol": 217, "total_intensity_km_per_mol": 476, "highest_polar_longitudinal_frequency_cm-1": 371, "lines": [{"frequency_cm-1": 32, "symmetry": "E (⊥ c)", "relative_intensity": 0, "raman_active": true, "kinetic_energy": "Au 86%"}, {"frequency_cm-1": 40, "symmetry": "A2", "relative_intensity": null, "raman_active": false, "kinetic_energy": "Au 83%"}, {"frequency_cm-1": 42, "symmetry": "A2", "relative_intensity": null, "raman_active": false, "kinetic_energy": "Au 96%"}, {"frequency_cm-1": 46, "symmetry": "E (⊥ c)", "relative_intensity": 0, "raman_active": true, "kinetic_energy": "Au 90%"}, {"frequency_cm-1": 50, "symmetry": "E (⊥ c)", "relative_intensity": 0, "raman_active": true, "kinetic_energy": "Au 97%"}, {"frequency_cm-1": 56, "symmetry": "A1 (∥ c)", "relative_intensity": 0, "raman_active": true, "kinetic_energy": "Au 94%"}, {"frequency_cm-1": 64, "symmetry": "A2", "relative_intensity": null, "raman_active": false, "kinetic_energy": "Au 88%"}, {"frequency_cm-1": 64, "symmetry": "A1 (∥ c)", "relative_intensity": 0, "raman_active": true, "kinetic_energy": "Au 92%"}, {"frequency_cm-1": 68, "symmetry": "E (⊥ c)", "relative_intensity": 1, "raman_active": true, "kinetic_energy": "Au 83%"}, {"frequency_cm-1": 71, "symmetry": "E (⊥ c)", "relative_intensity": 0, "raman_active": true, "kinetic_energy": "Au 82%"}, {"frequency_cm-1": 123, "symmetry": "E (⊥ c)", "relative_intensity": 9, "raman_active": true, "kinetic_energy": "As 58%, S 21%, Au 21%"}, {"frequency_cm-1": 129, "symmetry": "E (⊥ c)", "relative_intensity": 0, "raman_active": true, "kinetic_energy": "As 60%, S 22%, Au 18%"}, {"frequency_cm-1": 136, "symmetry": "A1 (∥ c)", "relative_intensity": 0, "raman_active": true, "kinetic_energy": "As 56%, S 26%, Au 18%"}, {"frequency_cm-1": 144, "symmetry": "A2", "relative_intensity": null, "raman_active": false, "kinetic_energy": "As 60%, S 24%, Au 16%"}, {"frequency_cm-1": 243, "symmetry": "A1 (∥ c)", "relative_intensity": 2, "raman_active": true, "kinetic_energy": "S 80%"}, {"frequency_cm-1": 253, "symmetry": "A2", "relative_intensity": null, "raman_active": false, "kinetic_energy": "S 82%"}, {"frequency_cm-1": 265, "symmetry": "E (⊥ c)", "relative_intensity": 12, "raman_active": true, "kinetic_energy": "S 74%"}, {"frequency_cm-1": 274, "symmetry": "E (⊥ c)", "relative_intensity": 15, "raman_active": true, "kinetic_energy": "S 77%"}, {"frequency_cm-1": 327, "symmetry": "E (⊥ c)", "relative_intensity": 100, "raman_active": true, "kinetic_energy": "S 84%", "motion": "stretches Au–S"}, {"frequency_cm-1": 329, "symmetry": "E (⊥ c)", "relative_intensity": 0, "raman_active": true, "kinetic_energy": "S 88%", "motion": "stretches Au–S"}, {"frequency_cm-1": 346, "symmetry": "E (⊥ c)", "relative_intensity": 44, "raman_active": true, "kinetic_energy": "S 95%", "motion": "stretches Au–S"}, {"frequency_cm-1": 354, "symmetry": "E (⊥ c)", "relative_intensity": 3, "raman_active": true, "kinetic_energy": "S 92%", "motion": "stretches Au–S and As–S"}, {"frequency_cm-1": 356, "symmetry": "A2", "relative_intensity": null, "raman_active": false, "kinetic_energy": "S 92%", "motion": "stretches Au–S"}, {"frequency_cm-1": 358, "symmetry": "A1 (∥ c)", "relative_intensity": 7, "raman_active": true, "kinetic_energy": "S 87%", "motion": "stretches Au–S"}, {"frequency_cm-1": 368, "symmetry": "A1 (∥ c)", "relative_intensity": 23, "raman_active": true, "kinetic_energy": "S 87%", "motion": "stretches As–S"}, {"frequency_cm-1": 372, "symmetry": "A2", "relative_intensity": null, "raman_active": false, "kinetic_energy": "S 82%", "motion": "stretches As–S and Au–S"}]}, "structure": {"cell": {"a": 10.879, "c": 9.099}, "sites": [["Au", "18b", 0.0421, 0.4485, 0], ["As", "6a", 0, 0, 0.1219], ["S", "18b", 0.2104, 0.0899, 0.4914]], "relaxed_in": "r²SCAN", "starting_structure": "a guess, made by putting other elements into another crystal's structure, and relaxing or resizing it with learned potentials"}, "ground_state": {"method": "r²SCAN", "program": "dft", "energy_above_hull_meV_per_atom": 25, "magnetic_order": "none"}, "notes_on_the_results": {"notes": ["The Born charges, as means over directions and each element's atoms, are 0.19 for Au, 1.98 for As and −0.85 for S. A line's dipole needn't follow from the mean Born charges, since their principal values run from −0.24 to 0.61 for Au, from 1.10 to 2.42 for As and from −1.68 to −0.35 for S.", "The remaining notes are on the crystal's structure and ground state.", "Learned potentials relaxed some other structures of this formula and put them higher, and DFT didn't calculate them, so one may still be lower."]}, "run_times": {"this_property": ["r²SCAN DFPT Γ-point phonons, permittivity and Born charges with their ground state (14 atoms, 54 k-points, further k-points of its own for the field's response): 2.0 min on 16 vCPUs (Intel Xeon)."]}}